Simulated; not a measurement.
{"material": "Pnma CaTiO₃(001) on P4₂/mnm MgF₂(100)", "family": "junctions of semiconductors and insulators", "design": {"substrate": "MgF2", "film": "CaTiO3", "fit": 1}, "method": "One abrupt interface between two stoichiometric slabs in vacuum, at 0 K, with the film strained to the substrate. Indices are on the axes of each space group's standard setting. Each crystal was relaxed beforehand in r²SCAN+rVV10 in VASP. The learned potential PET-MAD ranked its faces and endings, and with D3 chose the arrangement, and but for magnetic metals and some other magnets set the film's thinning and inner displacements and each slab's far face, which DFT holds as they are. r²SCAN+rVV10 in our DFT code (PAW, 480 eV, dipole correction) relaxed up to 6 Å on each side of the interface, and the same atoms of each slab alone, for up to three pairs of endings. The values are those of the pair with the highest work of separation less the cost of its two cuts, which is the potential's less what the bare slabs gain in DFT. Band edges are those of the unstrained bulk crystals in HSE06, plus any spin–orbit shift from r²SCAN in VASP, lined up by the atoms' potentials in each slab's middle, and followed to the interface along any field there.", "check_against_measurements": {"summary": "The valence offsets were compared with published measurements on 103 pairs, whatever face was measured, and the conduction offsets on 40, many of them derived from measured gaps. They were 0.91 and 0.93 eV off (root mean square). Half of the valence offsets were within 0.38 eV, but 19 missed by over 1 eV, and the worst by 3.9 eV. Sorted afterwards, those with a face that is said to be made neutral by a partly filled plane, or with a warning of a field, did no better than predicting no change, and those with a gap of over 6 eV were about 1.2 eV off. The work and the dipole are unchecked. About a fifth of the library was added after this comparison: most of its magnets, ordered alloys and semimetals, every crystal of over 24 atoms, and those with Pr, Nd or a noble gas.", "properties": {"valence offset": {"bar": "missed, with a mean error in a change of 0.92 eV, against a bar of 0.35 and 1.76 for predicting no change", "least_change_taken_as_resolved": "0.95 eV"}, "conduction offset": {"bar": "missed, with a mean error in a change of 0.70 eV, against a bar of 0.35 and 1.42 for predicting no change", "least_change_taken_as_resolved": "0.95 eV"}}}, "warnings": ["Nothing tests how far the two crystals would react in time, or whether this interface could be grown. Other faces, endings or oxygen contents can give very different values."], "caution": "Some of these results are doubtful; see the notes after them.", "substrate": {"formula": "MgF2", "space_group": "P4_2/mnm", "lattice_lengths_A": [4.586, 4.586, 3.027], "face": "(100)", "cells_in_the_ending": 1, "outer_planes_before_relaxing": "F, Mg at 0.9 Å, F at 1.8 Å, F at 2.3 Å", "on_the_relaxed_bare_face": "each element's outermost atom lies at a depth of 0.0 Å for F and 1.0 Å for Mg", "hse06_gap_eV": 9.63, "r2scan_rvv10_gap_without_spin_orbit_coupling_eV": 8.14, "spin_orbit_coupling_included": false, "bare_ionisation_energy_eV": 11.62, "bare_electron_affinity_eV": 1.98}, "film": {"formula": "CaTiO3", "space_group": "Pnma", "lattice_lengths_A": [5.444, 7.62, 5.363], "face": "(001)", "cells_in_the_ending": 1, "outer_planes_before_relaxing": "O₂, O at 0.7 Å, Ca₂Ti₂ at 1.1 Å, O at 1.5 Å", "on_the_relaxed_bare_face": "each element's outermost atom lies at a depth of 0.0 Å for O, 0.7 Å for Ca and 0.9 Å for Ti", "note": "The lattice lengths are the unstrained crystal's, and the bare levels the strained film's.", "hse06_gap_eV": 3.93, "r2scan_rvv10_gap_without_spin_orbit_coupling_eV": 2.82, "spin_orbit_coupling_included": false, "bare_ionisation_energy_eV": 7.34, "bare_electron_affinity_eV": 3.41}, "fit": "1 cell of CaTiO₃(001) on 3 of MgF₂(100), with [100] along [01-1], in 41.6 Å² and 142 atoms; the film is strained by +3.6% and −3.1% in the plane and +0.0% along its normal", "values": {"valence_offset_eV": 2.37, "conduction_offset_eV": -3.34, "work_of_separation_J_per_m2": 1.64, "shortest_distance_across_A": 2.0, "interface_dipole_eV": -1.91, "alignment": "straddling (type I), with the lower conduction edge in CaTiO₃ and the higher valence edge in CaTiO₃"}, "standard_errors": {}, "definitions": {"valence_offset_eV": "The film's valence edge less the substrate's.", "conduction_offset_eV": "The film's conduction edge less the substrate's.", "work_of_separation_J_per_m2": "The energy to part the interface into two relaxed slabs, with the film still strained.", "shortest_distance_across_A": "The shortest distance between an atom of the substrate and one of the film.", "interface_dipole_eV": "How far joining raises the film's levels against the substrate's, from where a common vacuum level puts them."}, "search": ["the learned potential PET-MAD, with D3's dispersion, relaxed 32 placings, and has a work of separation of 1.72 J/m² for this one", "MgF₂ ends, before relaxing and in one cell of its face, in F, Mg at 0.9 Å, F at 1.8 Å, F at 2.3 Å", "CaTiO₃ ends, before relaxing and in one cell of its face, in O₂, O at 0.7 Å, Ca₂Ti₂ at 1.1 Å, O at 1.5 Å"], "other_endings": [], "bonding": "shortest distance across 2.00 Å (O–Mg, the film's atom first); contacts within 1.17 times their covalent radii and 0.7 Å of both atoms' shortest: O–Mg 9.6 per nm² at 2.00–2.29 Å, Ti–F 4.8 per nm² at 2.02–2.11 Å, Ca–F 4.8 per nm² at 2.14–2.25 Å", "structure": {"cell_A": [[3.027, 4.586, 0.0], [-6.053, 4.586, 0.0], [0.0, 0.0, 50.4]], "symbols": "F Mg F F Mg F F Mg F F Mg F F Mg F F Mg F F Mg F F Mg F F Mg F F Mg F F Mg F F Mg F F Mg F F Mg F F Mg F F Mg F F Mg F F Mg F F Mg F F Mg F F Mg F F Mg F F Mg F F Mg F O O O Ca Ti Ti Ca O O O O O O Ca Ti Ti Ca O O O O O O Ca Ti Ti Ca O O O O O O Ca Ti Ti Ca O O O O O O Ca Ti Ti Ca O O O O O O Ca Ti Ti Ca O O O O O O Ca Ti Ti Ca O O O", "substrate_atoms": 72, "positions_from_the_learned_potential_A": [[-3.03, 6.22, 6.83], [-1.51, 6.82, 7.82], [-3.03, 7.89, 8.66], [-1.51, 5.54, 9.28], [-3.03, 4.59, 10.15], [-4.54, 3.66, 11.04], [-3.03, 5.96, 11.56], [-1.51, 6.88, 12.46], [-3.03, 7.78, 13.37], [-1.51, 5.49, 13.85], [-3.03, 4.59, 14.76], [-4.54, 3.68, 15.66], [-3.03, 5.97, 16.14], [-1.51, 6.88, 17.05], [-3.03, 7.78, 17.95], [-1.51, 5.49, 18.44], [-3.03, 4.59, 19.34], [-4.55, 3.67, 20.23], [-3.05, 5.96, 20.76], [-1.52, 6.88, 21.6], [-3.01, 7.76, 22.63], [-1.48, 5.52, 22.97], [-3.01, 4.57, 23.87], [-2.75, 6.04, 25.16], [-0.0, 1.64, 6.83], [-4.54, 6.82, 7.82], [-0.0, 3.31, 8.66], [-4.54, 5.54, 9.28], [-0.0, 0.0, 10.15], [1.51, 3.66, 11.04], [0.0, 1.37, 11.56], [1.51, 2.29, 12.46], [-0.0, 3.2, 13.37], [-4.54, 5.49, 13.85], [0.0, 0.0, 14.76], [1.51, 3.68, 15.66], [0.0, 1.39, 16.14], [1.51, 2.29, 17.05], [-0.0, 3.2, 17.95], [-4.54, 5.49, 18.44], [0.0, 0.0, 19.34], [1.52, 3.67, 20.26], [0.01, 1.37, 20.76], [1.5, 2.3, 21.68], [0.02, 3.25, 22.52], [-4.59, 5.49, 23.13], [-3.03, 9.11, 24.04], [1.33, 3.55, 24.9], [-0.0, 6.22, 6.83], [-1.51, 2.24, 7.82], [-3.03, 3.31, 8.66], [1.51, 5.54, 9.28], [-0.0, 4.59, 10.15], [-1.51, 3.66, 11.04], [0.0, 5.96, 11.56], [-1.51, 2.29, 12.46], [-3.03, 3.2, 13.37], [1.51, 5.49, 13.85], [-0.0, 4.59, 14.76], [-1.51, 3.68, 15.66], [0.0, 5.97, 16.14], [-1.51, 2.29, 17.05], [-3.03, 3.2, 17.95], [1.51, 5.49, 18.44], [-0.0, 4.59, 19.34], [-1.51, 3.68, 20.25], [0.02, 5.97, 20.73], [-1.5, 2.29, 21.67], [-3.06, 3.21, 22.5], [1.52, 5.49, 23.09], [-0.03, 4.68, 23.95], [-1.5, 3.62, 24.61], [-2.59, 5.38, 43.57], [0.32, 3.14, 43.55], [-3.03, 8.19, 43.11], [-1.78, 3.27, 42.64], [1.29, 4.28, 42.64], [-1.81, 6.64, 42.63], [-4.77, 5.58, 42.85], [-0.02, 5.87, 42.63], [-3.93, 3.8, 41.54], [-0.58, 1.26, 41.54], [-2.4, 6.12, 41.0], [1.05, 3.51, 41.02], [-1.52, 3.56, 40.38], [-2.97, 8.16, 39.98], [-0.13, 2.2, 40.0], [-3.14, 4.5, 39.99], [-0.22, 5.5, 39.93], [-4.7, 5.61, 39.58], [-3.74, 3.06, 38.85], [-1.21, 1.15, 38.83], [-2.24, 5.36, 38.41], [0.31, 3.42, 38.42], [-3.17, 7.92, 37.7], [-1.73, 3.24, 37.33], [1.42, 4.57, 37.29], [-1.6, 6.86, 37.29], [-4.5, 5.9, 37.25], [-0.03, 5.81, 36.88], [-3.99, 3.78, 36.17], [-0.49, 1.13, 36.15], [-2.48, 6.08, 35.73], [1.02, 3.42, 35.74], [-1.54, 3.51, 35.02], [-2.98, 8.19, 34.65], [-0.09, 2.27, 34.61], [-3.12, 4.57, 34.61], [-0.22, 5.53, 34.57], [-4.69, 5.63, 34.2], [-3.75, 3.06, 33.49], [-1.2, 1.13, 33.47], [-2.24, 5.36, 33.05], [0.31, 3.42, 33.06], [-3.17, 7.92, 32.33], [-1.73, 3.24, 31.97], [1.42, 4.57, 31.93], [-1.6, 6.86, 31.93], [-4.5, 5.9, 31.88], [-0.03, 5.81, 31.52], [-4.0, 3.72, 30.78], [-0.49, 1.1, 30.81], [-2.51, 6.06, 30.37], [1.03, 3.38, 30.4], [-1.53, 3.5, 29.66], [-2.98, 8.21, 29.33], [-0.08, 2.33, 29.27], [-3.11, 4.63, 29.2], [-0.28, 5.6, 29.22], [-4.72, 5.56, 28.86], [-3.7, 3.05, 28.01], [-1.29, 1.14, 28.17], [-2.23, 5.32, 27.72], [0.35, 3.33, 27.71], [-3.18, 7.87, 27.07], [-1.67, 3.22, 26.71], [1.49, 4.72, 26.64], [-1.59, 7.03, 26.48], [-4.48, 5.98, 26.6], [-0.06, 5.68, 25.99], [-4.25, 3.75, 25.28], [-0.38, 1.08, 25.64]], "relaxed_positions_A": [[-3.03, 6.22, 6.83], [-1.51, 6.82, 7.82], [-3.03, 7.89, 8.66], [-1.51, 5.54, 9.28], [-3.03, 4.59, 10.15], [-4.54, 3.66, 11.04], [-3.03, 5.96, 11.56], [-1.51, 6.88, 12.46], [-3.03, 7.78, 13.37], [-1.51, 5.49, 13.85], [-3.03, 4.59, 14.76], [-4.54, 3.68, 15.66], [-3.03, 5.97, 16.14], [-1.51, 6.88, 17.05], [-3.03, 7.78, 17.95], [-1.51, 5.49, 18.44], [-3.03, 4.59, 19.34], [-4.55, 3.67, 20.23], [-3.05, 5.96, 20.76], [-1.52, 6.88, 21.6], [-3.01, 7.76, 22.63], [-1.48, 5.52, 22.98], [-3.01, 4.57, 23.88], [-2.76, 6.05, 25.17], [-0.0, 1.64, 6.83], [-4.54, 6.82, 7.82], [-0.0, 3.31, 8.66], [-4.54, 5.54, 9.28], [-0.0, 0.0, 10.15], [1.51, 3.66, 11.04], [0.0, 1.37, 11.56], [1.51, 2.29, 12.46], [0.0, 3.2, 13.37], [-4.54, 5.49, 13.85], [0.0, 0.0, 14.76], [1.51, 3.68, 15.66], [0.0, 1.39, 16.14], [1.51, 2.29, 17.05], [0.0, 3.2, 17.95], [-4.54, 5.49, 18.44], [0.0, 0.0, 19.34], [1.53, 3.67, 20.26], [0.01, 1.37, 20.76], [1.5, 2.3, 21.69], [0.02, 3.25, 22.52], [-4.59, 5.48, 23.13], [-3.02, 9.1, 24.06], [1.33, 3.55, 24.91], [-0.0, 6.22, 6.83], [-1.51, 2.24, 7.82], [-3.03, 3.31, 8.66], [1.51, 5.54, 9.28], [-0.0, 4.59, 10.15], [-1.51, 3.66, 11.04], [0.0, 5.96, 11.56], [-1.51, 2.29, 12.46], [-3.03, 3.2, 13.37], [1.51, 5.49, 13.85], [0.0, 4.59, 14.76], [-1.51, 3.68, 15.66], [0.0, 5.97, 16.14], [-1.51, 2.29, 17.05], [-3.03, 3.2, 17.95], [1.51, 5.49, 18.44], [0.0, 4.59, 19.34], [-1.51, 3.68, 20.25], [0.02, 5.98, 20.73], [-1.5, 2.29, 21.68], [-3.06, 3.21, 22.5], [1.53, 5.49, 23.09], [-0.02, 4.67, 23.96], [-1.5, 3.62, 24.62], [-2.59, 5.38, 43.58], [0.32, 3.14, 43.57], [-3.03, 8.18, 43.12], [-1.78, 3.27, 42.66], [1.29, 4.28, 42.66], [-1.81, 6.64, 42.65], [-4.77, 5.58, 42.86], [-0.02, 5.87, 42.65], [-3.93, 3.8, 41.55], [-0.58, 1.26, 41.55], [-2.4, 6.12, 41.02], [1.05, 3.51, 41.03], [-1.52, 3.56, 40.39], [-2.97, 8.16, 39.99], [-0.13, 2.2, 40.01], [-3.14, 4.5, 40.0], [-0.22, 5.5, 39.94], [-4.7, 5.61, 39.6], [-3.74, 3.05, 38.87], [-1.21, 1.15, 38.84], [-2.24, 5.36, 38.43], [0.31, 3.42, 38.44], [-3.17, 7.92, 37.71], [-1.73, 3.24, 37.35], [1.42, 4.57, 37.3], [-1.6, 6.86, 37.3], [-4.5, 5.9, 37.26], [-0.03, 5.81, 36.9], [-3.99, 3.78, 36.18], [-0.49, 1.13, 36.17], [-2.48, 6.08, 35.75], [1.02, 3.42, 35.76], [-1.54, 3.51, 35.03], [-2.98, 8.19, 34.67], [-0.09, 2.27, 34.62], [-3.12, 4.57, 34.62], [-0.22, 5.53, 34.58], [-4.69, 5.63, 34.22], [-3.75, 3.06, 33.5], [-1.2, 1.13, 33.49], [-2.24, 5.36, 33.06], [0.31, 3.42, 33.07], [-3.17, 7.92, 32.35], [-1.73, 3.24, 31.98], [1.42, 4.57, 31.94], [-1.6, 6.86, 31.94], [-4.5, 5.9, 31.9], [-0.03, 5.81, 31.53], [-4.0, 3.73, 30.79], [-0.49, 1.1, 30.82], [-2.51, 6.07, 30.38], [1.03, 3.38, 30.41], [-1.54, 3.51, 29.67], [-2.98, 8.21, 29.34], [-0.08, 2.33, 29.29], [-3.11, 4.63, 29.22], [-0.29, 5.6, 29.24], [-4.72, 5.57, 28.87], [-3.7, 3.04, 28.02], [-1.3, 1.15, 28.18], [-2.23, 5.32, 27.72], [0.34, 3.32, 27.71], [-3.18, 7.88, 27.07], [-1.67, 3.21, 26.71], [1.48, 4.72, 26.66], [-1.59, 7.03, 26.49], [-4.48, 5.98, 26.62], [-0.07, 5.68, 25.99], [-4.26, 3.76, 25.28], [-0.39, 1.07, 25.65]], "largest_force_eV_per_A": 0.062}, "notes_on_the_results": {"warnings": ["The joined cell has rearranged, moving an atom of F in MgF₂ by 2.6 Å, and another search could end elsewhere.", "The crystals have begun to react or mix, and the values include that. These atoms have lost at least half of their shortest bonds to their own crystal, and are bonded to the other: 1 F of MgF₂ (from Mg to Ti)."]}, "run_times": ["structure search with the learned potential PET-MAD and D3 (142 atoms): 354 s on 16 vCPUs (AMD EPYC).", "r²SCAN+rVV10 potentials and edges of a bulk crystal in our DFT code, 2 runs (6 to 20 atoms): 3 to 10 s each on 16 vCPUs (AMD EPYC).", "HSE06 band edges of a bulk crystal in our DFT code (6 atoms): 5 s on 16 vCPUs (Intel Xeon).", "HSE06 band edges of a bulk crystal in our DFT code (20 atoms): 12 s on 60 vCPUs (AMD EPYC).", "r²SCAN+rVV10 relaxation of a slab in our DFT code, 3 runs (70 to 142 atoms): 57 to 198 s each on 16 vCPUs (AMD EPYC).", "r²SCAN+rVV10 single point of a slab in our DFT code, 3 runs (70 to 142 atoms): 22 to 156 s each on 16 vCPUs (AMD EPYC, Intel Xeon)."]}